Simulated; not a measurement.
{"series": "Pairs of an interstitial N with a defect on a site of Si in silicon, at the charge 0", "what_changes": "the partner", "about": "These values are gathered from the members' own records, and the series may have further members that aren't given here. A pair of members is compared in the methods that have both. The methods disagree on it if two put it in opposite orders, each by more than any stated margin, and it's otherwise too close to tell if one is within that margin. Signs are counted likewise. A percentage is null where the mean size is within the margin. Agreement between methods doesn't show that they're right.", "quantities": [{"quantity": "the relaxation volume, in Å³", "methods_and_checks": ["Plane-wave PAW DFT, from supercells' stresses, with each method on its own lattice. Against measurements, and as a share of their mean size, HSE06 missed the volumes of 12 dopants in Si, Ge, GaAs and diamond by 20% on average, the pressure shifts of 16 levels in Si, Ge, GaAs and InP by 19%, and the traceless dipoles of 6 defects in Si and diamond by 26%, with every clear sign right. Most of those levels' shifts are largely the band's own. No other host was checked, and so no oxide or nitride."], "members": [{"member": "As on a site of Si", "HSE06": 10.5, "DD-r²SCAN": 10.4, "r²SCAN": 10.5}, {"member": "Bi on a site of Si", "HSE06": 22.9, "DD-r²SCAN": 23.0, "r²SCAN": 23.2}, {"member": "C on a site of Si", "HSE06": -20.7, "DD-r²SCAN": -20.2, "r²SCAN": -20.2}, {"member": "N on a site of Si", "HSE06": -20.4, "DD-r²SCAN": -19.9, "r²SCAN": -19.8}, {"member": "S on a site of Si", "HSE06": 9.5, "DD-r²SCAN": 9.8, "r²SCAN": 9.7}, {"member": "Sb on a site of Si", "HSE06": 18.8, "DD-r²SCAN": 18.9, "r²SCAN": 19.0}, {"member": "Sn on a site of Si", "HSE06": 16.2, "DD-r²SCAN": 16.4, "r²SCAN": 16.4}], "agreement": {"margin": 0.7, "all methods": {"on_each_member's_sign": {"agree": 7, "disagree": 0}, "on_each_pair's_order": {"agree": 19, "disagree": 0, "too_close_to_tell": 2}}, "DD-r²SCAN against HSE06": {"on_each_member's_sign": {"agree": 7, "disagree": 0}, "on_each_pair's_order": {"agree": 19, "disagree": 0, "too_close_to_tell": 2}, "mean_difference": 0.229, "mean_absolute_difference_as_percent_of_the_mean_size": 1.5, "mean_absolute_difference_in_changes_between_members_as_percent_of_their_mean_size": 1.3}, "r²SCAN against HSE06": {"on_each_member's_sign": {"agree": 7, "disagree": 0}, "on_each_pair's_order": {"agree": 20, "disagree": 0, "too_close_to_tell": 1}, "mean_difference": 0.286, "mean_absolute_difference_as_percent_of_the_mean_size": 1.7, "mean_absolute_difference_in_changes_between_members_as_percent_of_their_mean_size": 1.2}}}]}